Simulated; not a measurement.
{"material": "I4/mcm BaTe₂(101) on P2₁/m HfSe₃(101)", "family": "junctions of semiconductors and insulators", "design": {"substrate": "HfSe3", "film": "BaTe2", "fit": 1}, "method": "One abrupt interface between two stoichiometric slabs in vacuum, at 0 K, with the film strained to the substrate. Indices are on the axes of each space group's standard setting. Each crystal was relaxed beforehand in r²SCAN+rVV10 in VASP. The learned potential PET-MAD ranked its faces and endings, and with D3 chose the arrangement, and but for magnetic metals and some other magnets set the film's thinning and inner displacements and each slab's far face, which DFT holds as they are. r²SCAN+rVV10 in our DFT code (PAW, 480 eV, dipole correction) relaxed up to 6 Å on each side of the interface, and the same atoms of each slab alone, for up to three pairs of endings. The values are those of the pair with the highest work of separation less the cost of its two cuts, which is the potential's less what the bare slabs gain in DFT. Band edges are those of the unstrained bulk crystals in HSE06, plus any spin–orbit shift from r²SCAN in VASP, lined up by the atoms' potentials in each slab's middle, and followed to the interface along any field there.", "check_against_measurements": {"summary": "The valence offsets were compared with published measurements on 103 pairs, whatever face was measured, and the conduction offsets on 40, many of them derived from measured gaps. They were 0.91 and 0.93 eV off (root mean square). Half of the valence offsets were within 0.38 eV, but 19 missed by over 1 eV, and the worst by 3.9 eV. Sorted afterwards, those with a face that is said to be made neutral by a partly filled plane, or with a warning of a field, did no better than predicting no change, and those with a gap of over 6 eV were about 1.2 eV off. The work and the dipole are unchecked. About a fifth of the library was added after this comparison: most of its magnets, ordered alloys and semimetals, every crystal of over 24 atoms, and those with Pr, Nd or a noble gas.", "properties": {"valence offset": {"bar": "missed, with a mean error in a change of 0.92 eV, against a bar of 0.35 and 1.76 for predicting no change", "least_change_taken_as_resolved": "0.95 eV"}, "conduction offset": {"bar": "missed, with a mean error in a change of 0.70 eV, against a bar of 0.35 and 1.42 for predicting no change", "least_change_taken_as_resolved": "0.95 eV"}}}, "warnings": ["Nothing tests how far the two crystals would react in time, or whether this interface could be grown. Other faces, endings or oxygen contents can give very different values."], "caution": "Some of these results are doubtful; see the notes after them.", "substrate": {"formula": "HfSe3", "space_group": "P2_1/m", "lattice_lengths_A": [5.377, 3.723, 9.495], "face": "(101)", "cells_in_the_ending": 1, "outer_planes_before_relaxing": "Se₂, HfSe at 1.4 Å, HfSe at 1.9 Å", "on_the_relaxed_bare_face": "each element's outermost atom lies at a depth of 0.0 Å for Se and 1.5 Å for Hf", "hse06_gap_eV": 0.83, "r2scan_rvv10_gap_without_spin_orbit_coupling_eV": 0.45, "spin_orbit_coupling_included": true, "bare_ionisation_energy_eV": 5.47, "bare_electron_affinity_eV": 4.65}, "film": {"formula": "BaTe2", "space_group": "I4/mcm", "lattice_lengths_A": [7.206, 7.206, 8.941], "face": "(101)", "cells_in_the_ending": 1, "outer_planes_before_relaxing": "Te, Ba at 0.6 Å, Te at 1.3 Å, Te at 2.8 Å", "on_the_relaxed_bare_face": "each element's outermost atom lies at a depth of 0.0 Å for Te and 0.6 Å for Ba", "note": "The lattice lengths are the unstrained crystal's, and the bare levels the strained film's.", "hse06_gap_eV": 1.08, "r2scan_rvv10_gap_without_spin_orbit_coupling_eV": 0.75, "spin_orbit_coupling_included": true, "bare_ionisation_energy_eV": 4.21, "bare_electron_affinity_eV": 3.13}, "fit": "2 cells of BaTe₂(101) on 2 of HfSe₃(101), with [010] along [010], in 85.6 Å² and 128 atoms; the film is strained by +3.3% and +0.2% in the plane and −1.3% along its normal", "values": {"valence_offset_eV": 0.5, "conduction_offset_eV": 0.75, "work_of_separation_J_per_m2": 0.57, "shortest_distance_across_A": 3.08, "interface_dipole_eV": -0.77, "alignment": "staggered (type II), with the lower conduction edge in HfSe₃ and the higher valence edge in BaTe₂"}, "standard_errors": {"valence_offset_eV": 0.2, "conduction_offset_eV": 0.2, "interface_dipole_eV": 0.2}, "definitions": {"valence_offset_eV": "The film's valence edge less the substrate's.", "conduction_offset_eV": "The film's conduction edge less the substrate's.", "work_of_separation_J_per_m2": "The energy to part the interface into two relaxed slabs, with the film still strained.", "shortest_distance_across_A": "The shortest distance between an atom of the substrate and one of the film.", "interface_dipole_eV": "How far joining raises the film's levels against the substrate's, from where a common vacuum level puts them.", "standard_errors": "Rough allowances for tied endings, a field in a slab, charge in r²SCAN's bands or a semimetal's gap on the k-mesh. They aren't statistical, and leave out the method's own error."}, "search": ["the learned potential PET-MAD, with D3's dispersion, relaxed 32 placings of 2 pairs of endings, and has a work of separation of 0.55 J/m² for this one", "HfSe₃ ends, before relaxing and in one cell of its face, in Se₂, HfSe at 1.4 Å, HfSe at 1.9 Å", "BaTe₂ ends, before relaxing and in one cell of its face, in Te, Ba at 0.6 Å, Te at 1.3 Å, Te at 2.8 Å"], "other_endings": ["in the same DFT with HfSe₃ ending in Se, HfSe at 1.9 Å (the cut goes through a plane of Se₂, and leaves it partly filled, with Se), which ranks 0.14 J/m² behind: valence offset −0.08 eV, conduction offset +0.17 eV, dipole −1.24 eV and work of separation 0.49 J/m², with a bare ionisation energy of 5.36 eV for HfSe₃ and Te–Se nearest across (its joined cell's furthest atom, of Ba, moved 1.84 Å; less sure, for next to no gap in the joined cell, states deep in a bare slab's gap, a rearranged joined cell and the start of a reaction or of mixing)"], "bonding": "shortest distance across 3.08 Å (Te–Se, the film's atom first); contacts within 1.17 times their covalent radii and 0.7 Å of both atoms' shortest: Te–Hf 1.2 per nm² at 3.09 Å, Ba–Se 3.5 per nm² at 3.21–3.50 Å", "structure": {"cell_A": [[7.446, 0.0, 0.0], [0.0, 11.502, 0.0], [0.0, 0.0, 57.6]], "symbols": "Se Se Se Hf Hf Se Se Se Se Se Se Hf Hf Se Se Se Se Se Se Hf Hf Se Se Se Se Se Se Hf Hf Se Se Se Se Se Se Hf Hf Se Se Se Se Se Se Hf Hf Se Se Se Se Se Se Hf Hf Se Se Se Se Se Se Hf Hf Se Se Se Se Se Se Hf Hf Se Se Se Se Se Se Hf Hf Se Se Se Te Ba Te Te Ba Te Te Ba Te Te Ba Te Te Ba Te Te Ba Te Te Ba Te Te Ba Te Te Ba Te Te Ba Te Te Ba Te Te Ba Te Te Ba Te Te Ba Te Te Ba Te Te Ba Te", "substrate_atoms": 80, "positions_from_the_learned_potential_A": [[0.93, 5.64, 7.2], [2.79, 8.57, 7.46], [2.79, 0.48, 8.4], [0.93, 9.96, 8.74], [2.79, 6.22, 9.1], [0.93, 4.21, 9.08], [0.93, 7.77, 10.33], [2.8, 10.9, 10.5], [0.93, 2.46, 11.69], [2.79, 5.42, 11.91], [2.79, 9.04, 13.03], [0.93, 7.04, 13.06], [2.79, 3.08, 13.57], [0.93, 1.07, 13.59], [0.93, 4.69, 14.7], [2.79, 7.66, 14.95], [0.93, 10.87, 16.07], [2.79, 2.34, 16.33], [2.79, 5.96, 17.43], [0.93, 3.95, 17.46], [2.79, 11.49, 17.97], [0.93, 9.49, 17.99], [0.93, 1.6, 19.1], [2.79, 4.57, 19.35], [0.93, 7.78, 20.47], [2.79, 10.75, 20.73], [2.79, 2.87, 21.84], [0.93, 0.86, 21.86], [2.79, 8.41, 22.37], [0.93, 6.4, 22.39], [0.93, 10.02, 23.51], [2.79, 1.48, 23.74], [0.85, 4.55, 24.95], [2.78, 7.69, 25.06], [2.79, 11.26, 26.32], [0.92, 9.23, 26.29], [2.78, 5.45, 26.6], [1.02, 3.43, 27.06], [0.99, 6.91, 28.0], [2.78, 9.83, 28.18], [4.66, 5.64, 7.2], [6.52, 8.57, 7.46], [6.51, 0.48, 8.4], [4.65, 9.96, 8.74], [6.51, 6.22, 9.1], [4.65, 4.21, 9.08], [4.65, 7.77, 10.33], [6.52, 10.9, 10.5], [4.65, 2.46, 11.69], [6.52, 5.42, 11.91], [6.52, 9.04, 13.03], [4.65, 7.04, 13.06], [6.52, 3.08, 13.57], [4.65, 1.07, 13.59], [4.65, 4.69, 14.7], [6.52, 7.66, 14.95], [4.65, 10.87, 16.07], [6.52, 2.34, 16.33], [6.52, 5.96, 17.43], [4.65, 3.95, 17.46], [6.52, 11.49, 17.97], [4.65, 9.49, 17.99], [4.65, 1.6, 19.1], [6.52, 4.57, 19.35], [4.65, 7.78, 20.47], [6.52, 10.75, 20.73], [6.52, 2.87, 21.84], [4.65, 0.86, 21.86], [6.52, 8.41, 22.37], [4.65, 6.4, 22.39], [4.66, 10.02, 23.51], [6.52, 1.49, 23.75], [4.66, 4.6, 24.9], [6.52, 7.65, 25.15], [6.54, 11.23, 26.23], [4.66, 9.26, 26.27], [6.52, 5.36, 26.84], [4.63, 3.44, 27.01], [4.61, 6.95, 27.87], [6.47, 9.91, 28.25], [0.21, 11.05, 50.4], [2.97, 8.63, 49.85], [4.57, 0.19, 49.45], [2.1, 1.04, 48.15], [3.09, 4.5, 47.15], [2.12, 7.87, 46.61], [4.11, 9.1, 45.06], [3.12, 1.02, 44.46], [0.39, 10.17, 43.8], [5.82, 11.41, 42.31], [3.09, 9.06, 41.66], [2.1, 0.97, 41.06], [4.11, 2.13, 39.52], [3.12, 5.55, 38.92], [4.11, 8.95, 38.26], [2.09, 10.19, 36.77], [3.09, 2.09, 36.12], [5.82, 11.25, 35.52], [4.1, 6.74, 34.03], [3.13, 10.13, 33.44], [3.84, 2.15, 32.56], [1.27, 3.56, 30.7], [3.16, 6.43, 30.69], [3.21, 0.34, 30.46], [3.93, 5.3, 50.4], [6.69, 2.88, 49.85], [0.84, 5.94, 49.45], [5.82, 6.79, 48.15], [6.81, 10.25, 47.15], [5.84, 2.12, 46.61], [0.39, 3.35, 45.06], [6.84, 6.77, 44.46], [4.11, 4.42, 43.8], [2.09, 5.66, 42.31], [6.81, 3.31, 41.66], [5.82, 6.72, 41.06], [0.39, 7.88, 39.52], [6.84, 11.3, 38.92], [0.39, 3.2, 38.26], [5.82, 4.44, 36.77], [6.81, 7.84, 36.12], [2.1, 5.5, 35.52], [0.39, 0.97, 34.01], [6.75, 4.36, 33.37], [0.47, 7.73, 32.7], [5.79, 8.93, 31.33], [6.69, 0.79, 30.62], [6.19, 4.36, 29.76]], "relaxed_positions_A": [[0.93, 5.64, 7.2], [2.79, 8.57, 7.46], [2.79, 0.48, 8.4], [0.93, 9.96, 8.74], [2.79, 6.22, 9.1], [0.93, 4.21, 9.08], [0.93, 7.77, 10.33], [2.8, 10.9, 10.5], [0.93, 2.46, 11.69], [2.79, 5.42, 11.91], [2.79, 9.04, 13.03], [0.93, 7.04, 13.06], [2.79, 3.08, 13.57], [0.93, 1.07, 13.59], [0.93, 4.69, 14.7], [2.79, 7.66, 14.95], [0.93, 10.87, 16.07], [2.79, 2.34, 16.33], [2.79, 5.96, 17.43], [0.93, 3.95, 17.46], [2.79, 11.49, 17.97], [0.93, 9.49, 17.99], [0.93, 1.6, 19.1], [2.79, 4.57, 19.35], [0.93, 7.78, 20.47], [2.79, 10.75, 20.73], [2.79, 2.87, 21.84], [0.93, 0.86, 21.86], [2.79, 8.41, 22.37], [0.93, 6.4, 22.39], [0.93, 10.01, 23.51], [2.79, 1.47, 23.75], [0.86, 4.53, 24.96], [2.78, 7.7, 25.06], [2.79, 11.26, 26.3], [0.91, 9.24, 26.28], [2.78, 5.47, 26.62], [1.01, 3.45, 27.08], [0.98, 6.92, 27.98], [2.77, 9.82, 28.18], [4.66, 5.64, 7.2], [6.52, 8.57, 7.46], [6.51, 0.48, 8.4], [4.65, 9.96, 8.74], [6.51, 6.22, 9.1], [4.65, 4.21, 9.08], [4.65, 7.77, 10.33], [6.52, 10.9, 10.5], [4.65, 2.46, 11.69], [6.52, 5.42, 11.91], [6.52, 9.04, 13.03], [4.65, 7.04, 13.06], [6.52, 3.08, 13.57], [4.65, 1.07, 13.59], [4.65, 4.69, 14.7], [6.52, 7.66, 14.95], [4.65, 10.87, 16.07], [6.52, 2.34, 16.33], [6.52, 5.96, 17.43], [4.65, 3.95, 17.46], [6.52, 11.49, 17.97], [4.65, 9.49, 17.99], [4.65, 1.6, 19.1], [6.52, 4.57, 19.35], [4.65, 7.78, 20.47], [6.52, 10.75, 20.73], [6.52, 2.87, 21.84], [4.65, 0.86, 21.86], [6.52, 8.41, 22.37], [4.65, 6.4, 22.39], [4.65, 10.01, 23.51], [6.51, 1.48, 23.75], [4.65, 4.6, 24.91], [6.51, 7.65, 25.16], [6.54, 11.23, 26.22], [4.65, 9.26, 26.26], [6.51, 5.35, 26.84], [4.64, 3.44, 27.02], [4.61, 6.95, 27.88], [6.47, 9.91, 28.26], [0.22, 11.05, 50.4], [2.98, 8.63, 49.85], [4.58, 0.18, 49.45], [2.11, 1.04, 48.15], [3.1, 4.5, 47.15], [2.13, 7.87, 46.61], [4.12, 9.1, 45.06], [3.13, 1.01, 44.46], [0.4, 10.17, 43.8], [5.83, 11.41, 42.31], [3.11, 9.06, 41.66], [2.11, 0.97, 41.06], [4.12, 2.12, 39.52], [3.13, 5.54, 38.92], [4.13, 8.94, 38.26], [2.11, 10.18, 36.77], [3.11, 2.08, 36.12], [5.83, 11.25, 35.52], [4.12, 6.73, 34.03], [3.15, 10.12, 33.46], [3.85, 2.16, 32.55], [1.29, 3.58, 30.67], [3.14, 6.47, 30.7], [3.23, 0.32, 30.47], [3.95, 5.3, 50.4], [6.7, 2.88, 49.85], [0.86, 5.93, 49.45], [5.83, 6.79, 48.15], [6.82, 10.25, 47.15], [5.85, 2.12, 46.61], [0.4, 3.34, 45.06], [6.86, 6.76, 44.46], [4.13, 4.42, 43.8], [2.11, 5.65, 42.31], [6.83, 3.3, 41.66], [5.83, 6.72, 41.06], [0.4, 7.87, 39.52], [6.86, 11.29, 38.92], [0.4, 3.19, 38.26], [5.83, 4.43, 36.77], [6.83, 7.83, 36.12], [2.11, 5.5, 35.52], [0.42, 0.97, 34.02], [6.77, 4.36, 33.36], [0.47, 7.74, 32.7], [5.8, 8.97, 31.35], [6.72, 0.79, 30.59], [6.19, 4.38, 29.75]], "largest_force_eV_per_A": 0.028}, "notes_on_the_results": {"warnings": ["The slab of BaTe₂ carries a field, by which its levels are put 0.13 eV higher at the interface than in its middle. The values are less sure for that.", "Alone, the slab of BaTe₂ has states deep in its gap, as a face that isn't fully reconstructed does. Its bare levels, the dipole and the work may therefore be far from a real surface's, and so may the line-up where the crystals hardly bond.", "In r²SCAN's narrower gaps the two crystals' bands overlap, so charge that passes between them may make the offsets too small.", "The joined cell has rearranged, moving an atom of Te in BaTe₂ by 2.2 Å, and another search could end elsewhere."]}, "run_times": ["structure search with the learned potential PET-MAD and D3 (128 atoms): 222 s on 16 vCPUs (AMD EPYC).", "r²SCAN+rVV10 potentials and edges of a bulk crystal in our DFT code, 2 runs (6 to 8 atoms): 6 to 13 s each on 16 vCPUs (AMD EPYC, Intel Xeon).", "HSE06 band edges of a bulk crystal in our DFT code, 2 runs (6 to 8 atoms): 15 to 25 s each on 16 vCPUs (AMD EPYC).", "r²SCAN+rVV10 relaxation of a slab in our DFT code, 5 runs (48 to 128 atoms): 46 to 671 s each on 16 vCPUs (AMD EPYC, Intel Xeon).", "r²SCAN+rVV10 single point of a slab in our DFT code, 5 runs (48 to 128 atoms): 59 to 311 s each on 16 vCPUs (AMD EPYC, Intel Xeon)."]}